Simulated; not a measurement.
{"formula": "RaSn3S4", "space_group": "Pm", "property": "effective masses", "method": {"name": "r²SCAN+rVV10 without spin–orbit coupling or phonons, as the bare bands' conductivity masses, averaged over each edge's carriers at 300 K", "program": "The DFT code and BoltzTraP2 26.3.1", "known_error": "In our tests against HSE06 with spin–orbit coupling, r²SCAN's mean masses were 8% off for the electrons of 12 semiconductors and 13% off for the holes of nine, which were mostly too light."}, "notes": ["A carrier's mass is the harmonic mean over directions.", "The distance to the next band is the least at one k-point, among the states within 0.1 eV of the edge.", "Spin–orbit coupling on its heavy atoms can change the masses markedly.", "Coordinates of k are in the reciprocal axes of the conventional cell.", "The remaining notes are on the crystal's structure and ground state.", "Nearly all the compounds of Ra from which the hull is built are copies of like elements' compounds, so a missing competing phase is likelier than usual."], "caution": "The crystal's structure or ground state is in some doubt; see the notes after the results.", "structure": {"cell": {"a": 4.59, "b": 4.095, "c": 11.635, "beta": 91.67}, "sites": [["Ra", "1a", 0, 0, 0], ["Sn", "1a", 0.196, 0, 0.5128], ["Sn", "1b", 0.5413, 0.5, 0.7136], ["Sn", "1b", 0.7255, 0.5, 0.247], ["S", "1a", 0.371, 0, 0.2548], ["S", "1a", 0.9094, 0, 0.7197], ["S", "1b", 0.4942, 0.5, 0.9308], ["S", "1b", 0.8435, 0.5, 0.4594]], "relaxed_in": "r²SCAN+rVV10", "starting_structure": "a guess, made by putting other elements into another crystal's structure, with its cell estimated from like compounds, by learned potentials and a fit to DFT's volumes"}, "values": {"electron_mass_mₑ": 0.35, "electron_masses_by_direction_mₑ": {"along b": 0.2, "at 11° from the normal to the bc plane": 0.32, "at 11° from c": 2.5}, "electron_density_of_states_mass_mₑ": 0.71, "effective_density_of_conduction_states_at_300_K_per_cm3": 1.5e+19, "conduction_bottom_at": "near k = (0.47, 0, −0.29)", "distance_to_the_next_conduction_band_eV": 0.25, "hole_mass_mₑ": 0.54, "hole_masses_by_direction_mₑ": {"at 6° from a": 0.37, "along b": 0.39, "at 6° from the normal to the ab plane": 3.6}, "hole_density_of_states_mass_mₑ": 0.94, "effective_density_of_valence_states_at_300_K_per_cm3": 2.3e+19, "valence_top_at": "zone-boundary point k = (0.5, 0, 0)", "distance_to_the_next_valence_band_eV": 0.43}, "ground_state": {"method": "r²SCAN+rVV10", "program": "dft", "energy_above_hull_meV_per_atom": 57, "magnetic_order": "none"}, "notes_on_the_results": {"notes": ["The remaining notes are on the crystal's structure and ground state.", "At its size, the gap in r²SCAN+rVV10 is typically 20 to 40% too narrow, by our tests, and can be under half the real one."]}, "run_times": {"this_property": ["r²SCAN+rVV10 single point with band energies, 3 runs (8 atoms, 50 k-points): from 54 s (bands at 2 k-points) to 82 s (bands at 72 k-points) on 4 vCPUs (Intel Xeon), summing to 3.6 min.", "r²SCAN+rVV10 single point with band energies, 4 runs (8 atoms, 50 k-points): from 34 s (bands at 256 k-points) to 74 s (bands at 320 k-points) on 16 vCPUs (Intel Xeon), summing to 3.1 min.", "BoltzTraP2, band interpolation and Boltzmann transport (8 atoms, 3 bands, 596 irreducible k-points): 24 s on 4 vCPUs (Intel Xeon).", "Together these used 66 vCPU-minutes."]}}